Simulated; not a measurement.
{"property": "nucleation of a metal on a surface: a small cluster, flat against heaped", "metal": "Al", "atoms": 5, "substrate": "bare Ge(100), with buckled dimers (p(2×2))", "series": ["Al clusters on bare Ge(100), with buckled dimers (p(2×2)), by the number of atoms", "Clusters of 5 atoms on bare Ge(100), with buckled dimers (p(2×2)), by the metal", "Clusters of 5 Al atoms, by the substrate"], "slab": "The slab was cut from the bulk crystal, with 7 atomic layers and an H-capped back. The lowest 2 layers and their H are held. Its cell has 72 atoms. The p(2×2) buckling stands in for the real face's closely related c(4×2).", "method": "Plane-wave PAW DFT, with a dipole correction, a 2×2 k-mesh shifted off Γ and 0.03 eV of Gaussian smearing, from which the energies are extrapolated to none. r²SCAN+rVV10 (cutoff 510 eV) chose the structures. PBEsol (510 eV) and rev-vdW-DF2 (510 eV) relaxed those again wherever they give a value, with no wider search. All are on r²SCAN+rVV10's lattice. In the DFT code each final energy had a search for lower electronic states with collinear spins, which doesn't try every magnetic order. There is no spin–orbit, zero-point or thermal term, and no vibrations were calculated. The free atom is in each method's lowest state, which needn't be the real atom's.", "search": "The learned potentials PET-MAD-S v1.6.0 and PET-OMat-S v1.0.0 (with D3) and a third one relaxed 490 random, grown and altered starts, and any that split or came within 4.3 Å of its periodic image was dropped. r²SCAN+rVV10 at 450 eV on a 1×1 k-mesh shifted off Γ began to relax 25 of their low structures, and went on with 7, of which 5 had the full settings. A potential also chose some of the relaxations' steps, but every structure here ends on DFT's own forces (at most 0.06 eV/Å, or 0.08 in the other relaxed methods).", "definitions": "A cluster is heaped if an atom sits on top of others, or stands over 1.2 Å above one and clearly further from the slab, so an upright one counts. Any other is called flat, and can be tilted, puckered or even three-dimensional. Either may be a saddle. One under which a bond of the slab has parted counts apart, as reacted. Reactions, alloying and defects weren't searched for. But for their difference, the energies are of the lower of flat and heaped, and a positive binding is a gain.", "known_errors": "This method missed our own marks against measurements. In r²SCAN+rVV10, dimers' binding on metals had a median error of 47% (0.09 eV; always guessing the measured median gives 34%), too strong in 6 of 14, with the right sign in 10 of 11 changes over 0.1 eV. Lone atoms' binding, nearly all on metals, had a median error of 26% (0.53 eV; always guessing the measured median gives 15%), too strong in 21 of 26, with the right sign in 48 of 62 changes over 0.1 eV. Whether the flat cluster of six is the lower gave the observed wetting in 50 of 59 pairs, and wrongly said 'wets' in 9 and 'does not wet' in 0, while guessing that metals alone are wetted gets 50. No nitride, silica or passivated face was among these. A search of twice the effort from another seed, on 25 random pairs of this sort, ended over 0.1 eV lower for 8 of 129 structures and as much higher for 1 (by at most 1.2 eV, or 11% of that one's binding against free atoms). It found 6 forms that the first hadn't, and missed 3. With a denser mesh (and a metal one layer thicker) or a wider sheet, the binding per atom of 12 clusters of four against free atoms moved by at most 0.09 eV (2%). Heaped less flat moved by at most 0.11 eV (10% of its mean size), but for one case whose new search missed the lowest heap, by 2.0 eV.", "doubts": ["Some of these results are doubtful; see the notes after them."], "note": "Its flat form's atoms differ in height by 0.9 Å, so that form isn't a level layer.", "energies_eV": {"binding per atom, against lone adatoms": {"r²SCAN+rVV10": 0.55, "PBEsol": 0.57, "rev-vdW-DF2": 0.57}, "binding of the last atom, against a lone adatom": {"r²SCAN+rVV10": 0.87, "PBEsol": 0.78, "rev-vdW-DF2": 0.92}, "energy per atom over the bulk metal": {"r²SCAN+rVV10": 0.18, "PBEsol": 0.24, "rev-vdW-DF2": 0.15}, "binding per atom, against free atoms": {"r²SCAN+rVV10": 3.56, "PBEsol": 3.57, "rev-vdW-DF2": 3.2}, "binding against two clusters, of 3 and 2 atoms": {"r²SCAN+rVV10": -0.25, "PBEsol": 0.02, "rev-vdW-DF2": -0.01}}, "agreement_on_the_sign": {"binding per atom, against lone adatoms": "all 3 methods agree"}, "reacted_over_the_lowest_intact_in_r²SCAN+rVV10_eV": -0.29, "structures_in_r²SCAN+rVV10": {"surface_cell_ang": [[11.31, 0.0], [0.0, 11.31]], "flat": {"shape": "planar", "raised_atoms": 0, "distances_between_neighbours_ang": [2.7, 2.71, 2.73, 2.73], "each_atom's_nearest_in_the_slab_ang": ["Ge 2.53, Ge 2.53, Ge 2.73", "Ge 2.59, Ge 2.59, Ge 2.78", "Ge 3.04, Ge 3.04, Ge 3.04, Ge 3.05", "Ge 2.59, Ge 2.59, Ge 2.78", "Ge 2.53, Ge 2.53, Ge 2.73"], "heights_over_the_clean_slab's_highest_atom_but_H_ang": [0.78, 0.88, 1.69, 0.88, 0.78], "largest_move_of_a_slab_atom_but_H_ang": 0.69, "bader_charge_e": 4.17, "atoms'_Hirshfeld_moments_muB": [0.0, 0.0, 0.0, 0.0, 0.0], "moment_of_the_cell_muB": 0.0, "work_function_eV": 3.69, "binding_within_the_cluster_lifted_off_and_frozen_eV": 6.44, "binding_of_that_frozen_cluster_to_the_slab_eV": 11.34, "distance_to_its_periodic_image_ang": 5.4, "atoms_from_its_middle_ang": ["Al -3.75 3.75 -0.22", "Al -1.83 1.82 -0.12", "Al 0.00 0.00 0.69", "Al 1.83 -1.82 -0.12", "Al 3.75 -3.75 -0.22"], "nearest_slab_atoms_ang": ["Ge -6.05 3.43 -1.22", "Ge 6.05 -3.43 -1.22", "Ge -3.43 6.05 -1.21", "Ge 3.43 -6.05 -1.21", "Ge 2.27 0.44 -1.29", "Ge -2.27 -0.44 -1.29", "Ge -0.45 -2.27 -1.27", "Ge 0.45 2.27 -1.27", "Ge -4.32 4.32 -2.83", "Ge 4.32 -4.32 -2.83", "Ge 1.32 -1.33 -2.81", "Ge -1.32 1.33 -2.81"]}, "heaped": {"shape": "three-dimensional", "raised_atoms": 1, "distances_between_neighbours_ang": [2.5, 2.64, 2.68, 2.69, 2.78, 2.86, 3.47], "each_atom's_nearest_in_the_slab_ang": ["Ge 3.85", "Ge 2.62, Ge 2.74, Ge 2.83", "Ge 2.47, Ge 2.65", "Ge 2.50, Ge 2.57, Ge 2.67", "Ge 2.43, Ge 2.64"], "heights_over_the_clean_slab's_highest_atom_but_H_ang": [3.23, 0.89, 1.66, 0.64, 1.77], "largest_move_of_a_slab_atom_but_H_ang": 0.65, "bader_charge_e": 3.31, "atoms'_Hirshfeld_moments_muB": [0.1, 0.1, 0.3, 0.0, 0.0], "moment_of_the_cell_muB": 1.0, "highest_filled_and_lowest_empty_level_on_the_mesh_from_the_vacuum_eV": [-4.62, -4.11], "binding_within_the_cluster_lifted_off_and_frozen_eV": 8.0, "binding_of_that_frozen_cluster_to_the_slab_eV": 8.56, "distance_to_its_periodic_image_ang": 7.1, "atoms_from_its_middle_ang": ["Al 0.08 -0.49 1.59", "Al -0.35 0.77 -0.75", "Al 2.19 -0.29 0.02", "Al -2.39 2.49 -1.00", "Al 0.48 -2.48 0.13"], "nearest_slab_atoms_ang": ["Ge 0.98 -3.58 -1.97", "Ge 3.71 -0.65 -1.90", "Ge -4.73 2.32 -1.88", "Ge -1.92 4.85 -1.89", "Ge 1.83 1.23 -2.12", "Ge -0.88 -1.63 -1.97", "Ge -2.96 3.17 -3.52", "Ge 0.04 0.17 -3.48"]}, "reacted": {"shape": "three-dimensional", "distances_between_neighbours_ang": [2.74, 2.74, 2.76, 2.77], "each_atom's_nearest_in_the_slab_ang": ["Ge 2.56, Ge 2.63, Ge 2.67", "Ge 2.47, Ge 2.47, Ge 2.60, Ge 2.65", "Ge 2.53, Ge 2.64, Ge 2.65", "Ge 2.53, Ge 2.64, Ge 2.65", "Ge 2.56, Ge 2.63, Ge 2.67"], "heights_over_the_clean_slab's_highest_atom_but_H_ang": [0.57, -0.96, 0.76, 0.76, 0.57], "slab_bonds_parted": {"Ge–Ge": 2}, "largest_move_of_a_slab_atom_but_H_ang": 2.4, "bader_charge_e": 5.84, "atoms'_Hirshfeld_moments_muB": [0.0, 0.1, 0.0, 0.0, 0.0], "moment_of_the_cell_muB": 1.0, "highest_filled_and_lowest_empty_level_on_the_mesh_from_the_vacuum_eV": [-4.71, -4.35], "distance_to_its_periodic_image_ang": 6.6, "atoms_from_its_middle_ang": ["Al -0.14 -2.71 0.23", "Al -1.28 1.28 -1.30", "Al -2.04 -0.75 0.42", "Al 0.75 2.04 0.42", "Al 2.71 0.14 0.23"], "nearest_slab_atoms_ang": ["Ge -2.46 -0.70 -2.19", "Ge 0.70 2.46 -2.19", "Ge 1.48 4.28 -0.52", "Ge -4.27 -1.48 -0.52", "Ge -0.30 -5.15 -0.51", "Ge 5.15 0.30 -0.52", "Ge -1.77 1.77 1.21", "Ge 0.61 -3.42 -2.18", "Ge 3.42 -0.61 -2.19", "Ge -3.08 3.08 -0.58", "Ge 2.39 -2.39 -0.56", "Ge -3.77 0.92 -3.48", "Ge -0.92 3.78 -3.48"]}}, "lone_adatom": {"binding_against_the_free_atom_eV": {"r²SCAN+rVV10": 3.0, "PBEsol": 3.0, "rev-vdW-DF2": 2.63}, "in_r²SCAN+rVV10": {"each_atom's_nearest_in_the_slab_ang": ["Ge 2.50, Ge 2.51, Ge 2.84"], "heights_over_the_clean_slab's_highest_atom_but_H_ang": [0.94], "largest_move_of_a_slab_atom_but_H_ang": 0.52, "bader_charge_e": 1.02, "atoms'_Hirshfeld_moments_muB": [0.0], "moment_of_the_cell_muB": 1.0, "highest_filled_and_lowest_empty_level_on_the_mesh_from_the_vacuum_eV": [-4.72, -4.24]}}, "free_atom's_unpaired_electrons": {"r²SCAN+rVV10": 1.0, "PBEsol": 1.0, "rev-vdW-DF2": 1.0, "HSE06+D3(BJ)": 1.0}, "bulk_metal_cohesive_energy_eV": {"r²SCAN+rVV10": 3.74, "PBEsol": 3.81, "rev-vdW-DF2": 3.35}, "clean_slab_in_r²SCAN+rVV10": {"band_edges_from_the_vacuum_on_a_2x2_mesh_through_Gamma_eV": [-4.95, -4.65]}, "other_runs": "Those of the lone adatom, the clean slab and the other references are in this pair's record of two atoms, and each smaller cluster's in its own.", "notes_on_the_results": {"doubts": ["An atom of the heaped cluster of 4 lies 0.8 Å below the slab's highest atom but H, and so in the surface or a hollow of it.", "The lone adatom is only metastable. A separate search found one that stretches or opens a bond of the surface, and is more strongly bound by 0.20 eV in PBEsol (6% of its binding) and 0.20 eV in rev-vdW-DF2 (7% of its binding).", "With 5 Al, a heaped structure that was about 1.0 eV lower on the rough settings didn't keep that form as it was relaxed further. So the heaped one that is left lies high, and the energies that would rest on it are left out.", "With 5 Al a reacted structure lies lower in r²SCAN+rVV10, so the intact ones that the energies use are only metastable."]}, "run_times": ["relaxations with a learned potential, and not DFT, 5 runs (77 atoms): 1 to 14 s each on one shared H100.", "search for a cluster's structures on the learned potential PET-MAD-S v1.6.0 (77 atoms): 506 s on 8 vCPUs (AMD EPYC).", "search for a cluster's structures on the learned potential PET-OMat-S v1.0.0 (77 atoms): 304 s on 8 vCPUs (AMD EPYC).", "r²SCAN+rVV10 points of a first look at a cluster, in the DFT code, 11 runs (77 atoms): 81 to 175 s each on 8 vCPUs (AMD EPYC, AMD EPYC 9755, Intel Xeon).", "r²SCAN+rVV10 points of a first look at a cluster (first steps chosen on PET-MAD-S v1.6.0, corrected to them), in the DFT code, 6 runs (77 atoms): 125 to 611 s each on 8 vCPUs (AMD EPYC, AMD EPYC 9755, Intel Xeon).", "r²SCAN+rVV10 points of a first look at a cluster (first steps chosen on PET-OMat-S v1.0.0, corrected to them), in the DFT code, 8 runs (77 atoms): 105 to 212 s each on 8 vCPUs (AMD EPYC, AMD EPYC 9755, Intel Xeon).", "r²SCAN+rVV10 points that relax a cluster, in the DFT code (77 atoms): 206 s on 8 vCPUs (Intel Xeon).", "r²SCAN+rVV10 points that relax a cluster (first steps chosen on PET-OMat-S v1.0.0, corrected to them), in the DFT code, 4 runs (77 atoms): 228 to 503 s each on 8 vCPUs (Intel Xeon).", "r²SCAN+rVV10 points that relax a cluster (first steps chosen on PET-MAD-S v1.6.0, corrected to them), in the DFT code (77 atoms): 931 s on 8 vCPUs (Intel Xeon).", "r²SCAN+rVV10 points that relax a cluster, with the search for lower states (first steps chosen on PET-OMat-S v1.0.0, corrected to them), in the DFT code, 3 runs (77 atoms): 515 to 684 s each on 16 vCPUs (Intel Xeon, Intel Xeon 6975P-C).", "r²SCAN+rVV10 points that relax a cluster, with the search for lower states (first steps chosen on PET-MAD-S v1.6.0, corrected to them), in the DFT code (77 atoms): 322 s on 16 vCPUs (AMD EPYC).", "r²SCAN+rVV10 points that relax a cluster, with the search for lower states, in the DFT code (77 atoms): 1,480 s on 16 vCPUs (Intel Xeon).", "PBEsol points that relax a cluster, with the search for lower states (first steps chosen on PET-OMat-S v1.0.0, corrected to them), in the DFT code (77 atoms): 201 s on 16 vCPUs (Intel Xeon 6975P-C).", "rev-vdW-DF2 points that relax a cluster, with the search for lower states (first steps chosen on PET-OMat-S v1.0.0, corrected to them), in the DFT code (77 atoms): 225 s on 16 vCPUs (Intel Xeon 6975P-C).", "r²SCAN+rVV10 single points of a cluster lifted off its slab, with the search for lower states, in the DFT code, 2 runs (5 atoms): 518 to 646 s each on 8 vCPUs (Intel Xeon).", "PBEsol points that relax a cluster, with the search for lower states, in the DFT code (77 atoms): 313 s on 16 vCPUs (Intel Xeon 6975P-C).", "rev-vdW-DF2 points that relax a cluster, with the search for lower states, in the DFT code (77 atoms): 607 s on 16 vCPUs (Intel Xeon)."]}